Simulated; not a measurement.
{"property": "how strain changes a point defect's energies", "host": "monoclinic ZrO2", "formula": "ZrO2", "defect": "Se on a site of O", "symbol": "Se_O", "method": "Plane-wave PAW DFT, in a supercell of 144 sites with one k-point away from Γ, Gaussian smearing of 0.01 eV and no symmetry, at 0 K and without vibrations, dispersion or spin–orbit coupling. Each charge starts from its own lowest site, structure and spin, which a search of many sites, rebonded shapes and random moves had found in r²SCAN and HSE06, without strain. HSE06 relaxed the atoms to 0.005 eV/Å without strain, and to 0.01 at each strain of the series. DD-r²SCAN and r²SCAN each moved the atoms again, without strain. Each method has its own lattice and elastic constants, and its cutoff's middle is 510 eV in HSE06, 570 eV in DD-r²SCAN and 570 eV in r²SCAN. DD-r²SCAN is a dielectric-dependent global hybrid on r²SCAN, whose 20.6% of exact exchange is the inverse of r²SCAN's optical permittivity. Each relaxed cell was searched for lower electronic states, with an open shell's net spin held. A strained one starts from the unstrained structure and magnetic order, so another form may come lower under strain. Dipoles come from the stress less the perfect supercell's, averaged over the defect's own symmetry. Charged formation energies have Kumagai and Oba's correction, with r²SCAN's static permittivity and its slope in the strain. Their dipoles take the band edge's own slope, in place of the program's estimated offset.", "known_error": "Against measurements, and as a share of their mean size, HSE06 missed the volumes of 12 dopants in Si, Ge, GaAs and diamond by 20% on average, the pressure shifts of 16 levels in Si, Ge, GaAs and InP by 19%, and the traceless dipoles of 6 defects in Si and diamond by 26%, with every clear sign right. Most of those levels' shifts are largely the band's own. No other host was checked, and so no oxide or nitride.", "definitions": "Strain and stress are positive in tension. The conventional cell's a lies along x and its b in the plane of x and y, and tensors are listed as xx, yy, zz, yz, xz and xy. The elastic dipole is minus the formation energy's slope in the strain, with the atoms' chemical potentials fixed. The relaxation volume is that energy's slope in the pressure, where 1 Å³ is 6.24 meV/GPa. It's the crystal's change of volume at a fixed number of sites. An atom's listed neighbours are only its nearest, and may leave out bonds that are over about a tenth longer. A charged defect's values depend on where its electrons go, and have the Fermi level tied to the valence band's top unless they name the conduction band. Where a strain splits either edge, dipoles and slopes take its mean, while the series takes the highest valence state and the lowest conduction one. Under biaxial strain the crystal is a film on the named plane with a free face, and under uniaxial stress a bar along the named direction with free sides, both by linear elasticity. The values hold only for the printed form and its copies under the host's symmetry. Any form on an unlike site or along an unlike bond wasn't strained, though it can lie close in energy and have slopes of the other sign.", "notes": ["By the search it can also take the charge +4, +6 and +8, at which it wasn't strained.", "All the methods share a supercell and k-point that needn't have the host's symmetry. Where an unpaired electron has nearly equal orbitals to choose from, that can pick one or turn the dipole."], "host_crystal": {"space_group": "P2_1/c", "a_b_c_Å": {"HSE06": [5.15, 5.197, 5.323], "DD-r²SCAN": [5.135, 5.199, 5.305], "r²SCAN": [5.153, 5.225, 5.33]}, "β_in_HSE06_degrees": 99.6, "volume_per_atom_Å3": {"HSE06": 11.71, "DD-r²SCAN": 11.65, "r²SCAN": 11.8}, "bulk_modulus_GPa": {"HSE06": 203, "DD-r²SCAN": 185, "r²SCAN": 176}, "elastic_constants_in_HSE06_GPa": {"C11": 344, "C12": 177, "C13": 107, "C15": 45, "C22": 393, "C23": 170, "C25": -6, "C33": 293, "C35": 1, "C44": 87, "C46": -10, "C55": 92, "C66": 130}, "band_gap_eV": {"HSE06": 5.3, "DD-r²SCAN": 6.02, "r²SCAN": 4.15}, "gap_under_pressure_meV_per_GPa": {"HSE06": -3.6, "DD-r²SCAN": 1.9, "r²SCAN": 0.8}, "dipole_to_add_per_unit_charge_for_the_conduction_band_in_HSE06_eV": [0.1, 3.7, -3.5, 0.0, -2.1, 0.0]}, "states": [{"charge": 2, "net_spin_μB": 0, "structure_in_HSE06": {"point_group_within_0.1_Å": "1", "in_words": "One Se lies between the sites, with 1 O at 1.89 Å and 2 Zr at 2.52 to 2.64 Å. A site of O, which in the perfect crystal has 3 neighbours at a mean 2.08 Å, is empty, with 3 Zr at 2.24 to 2.38 Å from its middle. The host's other largest moves are Zr by 0.39 Å.", "nearest_atoms_Å": ["Se 0.29 -0.61 -0.20", "O 0.18 -1.86 1.20", "Zr 1.58 1.79 0.53", "Zr -1.17 1.42 -1.79", "Zr -1.86 -0.97 1.06", "Zr 1.93 -1.32 -2.15"]}, "Bader_charges_and_volumes_in_HSE06": "Se -0.04 e and 18.7 Å³; the perfect host's O -1.36 e and 12.7 Å³; the perfect host's Zr +2.73 e and 9.8 Å³", "elastic_dipole_eV": {"HSE06": [16.4, 14.6, 14.7, -1.2, 0.6, 1.6], "DD-r²SCAN": [16.3, 15.2, 14.0, -1.4, 0.8, 1.8], "r²SCAN": [16.1, 15.0, 13.2, -1.4, 0.4, 1.6]}, "relaxation_volume_Å3": {"HSE06": 12.1, "DD-r²SCAN": 12.8, "r²SCAN": 13.1}, "relaxation_volume_with_the_Fermi_level_at_the_conduction_band_Å3": {"HSE06": 10.9, "DD-r²SCAN": 13.4, "r²SCAN": 13.3}, "slopes_of_the_formation_energy": {"meV_per_%_of_biaxial_strain": {"(0 0 1)": {"HSE06": -168, "DD-r²SCAN": -171, "r²SCAN": -177}}, "meV_per_%_of_strain_under_uniaxial_stress": {"[1 0 0]": {"HSE06": -83, "DD-r²SCAN": -88, "r²SCAN": -88}}}}, {"charge": 0, "net_spin_μB": 0, "structure_in_HSE06": {"point_group_within_0.1_Å": "1", "in_words": "One Se has 2 Zr at 2.47 to 2.48 Å, 1 Zr at 2.67 Å, 7 O at 2.68 to 2.94 Å, 1 Zr at 2.94 Å and 1 Zr at 3.19 Å, and lies 0.89 Å from a site of O, which in the perfect crystal has 3 neighbours at a mean 2.08 Å. The host's other largest moves are O by 0.51 Å, O by 0.42 Å, Zr by 0.35 Å and Zr by 0.33 Å.", "nearest_atoms_Å": ["Se 0.00 0.00 0.00", "Zr -2.32 -0.77 0.37", "Zr 1.09 2.22 -0.14", "Zr 0.46 -0.28 2.62", "O -1.07 -2.44 -0.23", "O 2.02 0.96 1.63", "O 0.36 1.60 -2.24", "O 1.61 -1.86 1.43", "O 2.04 -1.70 -1.25", "Zr 1.31 -0.17 -2.62", "O 2.59 0.91 -1.05", "O -1.34 -1.29 2.27", "Zr 3.10 -0.62 0.39"]}, "Bader_charges_and_volumes_in_HSE06": "Se -1.03 e and 22.2 Å³", "elastic_dipole_eV": {"HSE06": [13.1, 23.5, 0.5, -3.5, 3.4, 8.7], "DD-r²SCAN": [12.9, 23.0, -0.2, -3.5, 3.7, 8.9], "r²SCAN": [12.5, 22.2, 0.2, -3.2, 3.5, 8.5]}, "relaxation_volume_Å3": {"HSE06": 6.2, "DD-r²SCAN": 3.9, "r²SCAN": 4.4}, "slopes_of_the_formation_energy": {"meV_per_%_of_biaxial_strain": {"(0 0 1)": {"HSE06": -347, "DD-r²SCAN": -349, "r²SCAN": -331}}, "meV_per_%_of_strain_under_uniaxial_stress": {"[1 0 0]": {"HSE06": -20, "DD-r²SCAN": -7, "r²SCAN": -11}}}}, {"charge": -1, "net_spin_μB": 1, "structure_in_HSE06": {"point_group_within_0.04_Å": "1", "in_words": "One Se has 2 Zr at 2.47 to 2.49 Å, 7 O at 2.67 to 2.98 Å, 1 Zr at 2.67 Å, 1 Zr at 2.95 Å and 1 Zr at 3.22 Å, and lies 0.88 Å from a site of O, which in the perfect crystal has 3 neighbours at a mean 2.08 Å. The host's other largest moves are O by 0.51 Å, O by 0.40 Å, Zr by 0.39 Å and O by 0.33 Å. The largest moments, in μB, are 0.40 on Zr.", "nearest_atoms_Å": ["Se 0.00 0.00 0.00", "Zr 1.12 2.20 -0.13", "Zr -2.30 -0.86 0.41", "O -0.97 -2.47 -0.27", "Zr 0.49 -0.29 2.61", "O 0.40 1.59 -2.23", "O 2.06 0.95 1.63", "O 1.65 -1.86 1.43", "Zr 1.35 -0.18 -2.61", "O 2.10 -1.71 -1.25", "O 2.63 0.90 -1.04", "O -1.30 -1.33 2.28", "Zr 3.13 -0.63 0.40", "O -3.82 -1.87 1.52"]}, "Bader_charges_and_volumes_in_HSE06": "Se -1.04 e and 22.3 Å³", "elastic_dipole_eV": {"HSE06": [16.9, 23.5, 1.6, -3.1, 1.0, 6.4], "DD-r²SCAN": [17.7, 23.0, 3.0, -3.0, 1.1, 6.3], "r²SCAN": [16.6, 22.5, 2.1, -2.9, 1.2, 6.9]}, "relaxation_volume_Å3": {"HSE06": 8.2, "DD-r²SCAN": 7.9, "r²SCAN": 7.6}, "relaxation_volume_with_the_Fermi_level_at_the_conduction_band_Å3": {"HSE06": 8.8, "DD-r²SCAN": 7.6, "r²SCAN": 7.5}, "slopes_of_the_formation_energy": {"meV_per_%_of_biaxial_strain": {"(0 0 1)": {"HSE06": -385, "DD-r²SCAN": -373, "r²SCAN": -366}}, "meV_per_%_of_strain_under_uniaxial_stress": {"[1 0 0]": {"HSE06": -68, "DD-r²SCAN": -68, "r²SCAN": -62}}}}], "levels": [{"transition": "(+2/0)", "above_the_valence_band_eV": {"HSE06": 2.41, "DD-r²SCAN": 2.64, "r²SCAN": 1.57}, "growth_of_its_distance_from_the_valence_band_meV_per_GPa": {"HSE06": -18, "DD-r²SCAN": -28, "r²SCAN": -27}, "growth_of_its_distance_from_the_conduction_band_meV_per_GPa": {"HSE06": 15, "DD-r²SCAN": 30, "r²SCAN": 28}}, {"transition": "(0/-1)", "notes": ["In r²SCAN it lies outside the gap."], "above_the_valence_band_eV": {"HSE06": 5.04, "DD-r²SCAN": 5.51, "r²SCAN": 4.2}, "growth_of_its_distance_from_the_valence_band_meV_per_GPa": {"HSE06": 12, "DD-r²SCAN": 25, "r²SCAN": 20}, "growth_of_its_distance_from_the_conduction_band_meV_per_GPa": {"HSE06": -16, "DD-r²SCAN": -23, "r²SCAN": -19}}], "agreement_of_the_methods": "Each of the defect's volumes and slopes has 3 methods. Of the 15 that aren't close to zero, they agree on every sign, and their range is a median 15% of the largest size. They agree on the order of the charges' volumes.", "series_in_HSE06": {"hydrostatic_pressure": {"volume_change_%": [-1.5, 0.0, 1.5], "pressure_GPa": [2.91, 0.0, -3.05], "band_gap_eV": [5.294, 5.296, 5.311], "charge_+2": {"change_in_formation_energy_meV": [223, 0, -241], "the_same_at_the_conduction_band_meV": [218, 0, -211], "mean_distance_from_Se_to_its_1_nearest_O_Å": [1.894, 1.886, 1.875]}, "charge_0": {"change_in_formation_energy_meV": [106, 0, -133], "mean_distance_from_Se_to_its_3_nearest_Zr_Å": [2.537, 2.541, 2.543]}, "charge_-1": {"change_in_formation_energy_meV": [155, 0, -164], "mean_distance_from_Se_to_its_3_nearest_Zr_Å": [2.542, 2.545, 2.547]}, "(+2/0)_above_the_valence_band_eV": [2.349, 2.407, 2.461], "(0/-1)_above_the_valence_band_eV": [5.091, 5.043, 5.012]}, "biaxial_strain_on_(0 0 1)": {"strain_%": [-2.0, -1.0, 0.0, 1.0, 2.0], "stress_GPa": [-8.19, -4.09, 0.0, 3.97, 7.74], "volume_change_per_unit_strain": 1.05, "band_gap_eV": [5.553, 5.396, 5.296, 5.226, 5.17], "rise_of_the_valence_top_beyond_its_mean_slope_meV": [-42, -12, 0, -10, -36], "charge_+2": {"change_in_formation_energy_meV": [279, 149, 0, -182, -402], "the_same_at_the_conduction_band_meV": [793, 349, 0, -323, -654], "mean_distance_from_Se_to_its_1_nearest_O_Å": [1.848, 1.863, 1.886, 1.92, 2.274]}, "charge_0": {"change_in_formation_energy_meV": [764, 361, 0, -338, -663], "mean_distance_from_Se_to_its_3_nearest_Zr_Å": [2.531, 2.535, 2.541, 2.548, 2.556]}, "charge_-1": {"change_in_formation_energy_meV": [867, 406, 0, -370, -716], "mean_distance_from_Se_to_its_3_nearest_Zr_Å": [2.533, 2.539, 2.545, 2.551, 2.558]}, "(+2/0)_above_the_valence_band_eV": [2.65, 2.513, 2.407, 2.329, 2.277], "(0/-1)_above_the_valence_band_eV": [5.146, 5.089, 5.043, 5.012, 4.99]}, "uniaxial_stress_along_[1 0 0]": {"strain_%": [-1.0, 0.0, 1.0], "stress_GPa": [-2.3, 0.0, 2.43], "volume_change_per_unit_strain": 0.47, "band_gap_eV": [5.296, 5.296, 5.285], "charge_+2": {"change_in_formation_energy_meV": [83, 0, -88], "the_same_at_the_conduction_band_meV": [83, 0, -111], "mean_distance_from_Se_to_its_1_nearest_O_Å": [1.879, 1.886, 1.89]}, "charge_0": {"change_in_formation_energy_meV": [14, 0, -26], "mean_distance_from_Se_to_its_3_nearest_Zr_Å": [2.541, 2.541, 2.542]}, "charge_-1": {"change_in_formation_energy_meV": [63, 0, -73], "mean_distance_from_Se_to_its_3_nearest_Zr_Å": [2.545, 2.545, 2.545]}, "(+2/0)_above_the_valence_band_eV": [2.372, 2.407, 2.439], "(0/-1)_above_the_valence_band_eV": [5.092, 5.043, 4.996]}}, "run_times": ["HSE06 relaxation and search for lower states of the perfect supercell, in the DFT code (144 atoms): 37 s on one H200.", "HSE06 relaxation and search for lower states, in the DFT code, 3 runs (144 atoms): 39 to 50 s each on one H100.", "HSE06 relaxations and searches for lower states under strain of the perfect supercell, in the DFT code, 2 runs (144 atoms): 54 to 107 s each on one H100.", "HSE06 relaxations and searches for lower states under strain of the perfect supercell, in the DFT code (144 atoms): 51 s on one H200.", "HSE06 relaxations and searches for lower states under strain, in the DFT code, 3 runs (144 atoms): 233 to 301 s each on one H100.", "DD-r²SCAN relaxation and search for lower states of the perfect supercell, in the DFT code (144 atoms): 49 s on one H200.", "DD-r²SCAN relaxation and search for lower states, in the DFT code, 3 runs (144 atoms): 51 to 65 s each on one H100.", "r²SCAN relaxation and search for lower states of the perfect supercell, in the DFT code (144 atoms): 147 s on 8 vCPUs (AMD EPYC).", "r²SCAN relaxation and search for lower states, in the DFT code, 3 runs (144 atoms): 310 to 676 s each on 8 vCPUs (Intel Xeon)."]}